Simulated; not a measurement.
{"material": "P6₃/mmc Pr(0001) on C2/c Ba₂ZnO₃(001)", "family": "metals on semiconductors and insulators", "design": {"substrate": "Ba2ZnO3", "film": "Pr", "fit": 1}, "method": "One abrupt interface between two stoichiometric slabs in vacuum, at 0 K, with the film strained to the substrate. Indices are on the axes of each space group's standard setting. Each crystal was relaxed beforehand in r²SCAN+rVV10 in VASP. The learned potential PET-MAD ranked its faces and endings, and with D3 chose the arrangement, and but for magnetic metals and some other magnets set the film's thinning and inner displacements and each slab's far face, which DFT holds as they are. r²SCAN+rVV10 in our DFT code (PAW, 480 eV, dipole correction) relaxed up to 6 Å on each side of the interface, and the same atoms of each slab alone, for up to three pairs of endings. The values are those of the pair with the highest work of separation less the cost of its two cuts, which is the potential's less what the bare slabs gain in DFT. Band edges are those of the unstrained bulk crystals in HSE06, plus any spin–orbit shift from r²SCAN in VASP, lined up by the atoms' potentials in each slab's middle, and followed to the interface along any field there.", "check_against_measurements": {"summary": "The barriers were compared with published measurements on 249 pairs, whatever face was measured and with a pair's two barriers related by its measured gap, and were 0.45 eV off for electrons and 0.53 for holes (root mean square), with the largest misses on wide gaps. Their differences between two substrates under one metal beat predicting none, though for electrons only narrowly without the gaps of over 5 eV, but those between two metals on one substrate didn't: they were 0.44 eV off against 0.38, though 70% of those measured at 0.2 eV or more had the right sign. The works were compared with those of 62 pairs, mostly from liquid drops on ceramics or glass and then raised by 28% (the median by which the solid metals' calculated surface energies exceed their liquids' measured surface tensions), and were 0.76 J/m² too high on average, most of all on nitrides, SiC and diamond, and their differences were worse than predicting none (1.04 against 0.54 J/m²). The dipole is unchecked. Where two metals' barriers were calculated to differ by 0.65 eV or more, the measured difference was typically a third of that, so a ranking of metals is the calculation's, and may not hold in real contacts. The 25 electron barriers that were calculated at 0.6 eV or less, with 1.5 eV or more for holes, were 0.5 eV too low on average. About a fifth of the library was added after this comparison: most of its magnets, ordered alloys and semimetals, every crystal of over 24 atoms, and those with Pr, Nd or a noble gas. Eleven electron barriers with those metals, seven of them Cr's, were then 0.77 eV off, or 0.43 without Cr on BN, which was 2.2 eV too low. Three more were stopped unfinished.", "properties": {"electron barrier": {"bar": "missed, with an error in a change of substrate of 0.63 eV, against a bar of 0.40 and 1.31 for predicting no change", "least_change_taken_as_resolved": "0.65 eV"}, "hole barrier": {"bar": "missed, with an error in a change of substrate of 0.80 eV, against a bar of 0.40 and 1.71 for predicting no change", "least_change_taken_as_resolved": "0.8 eV"}}, "failed": {"a barrier's change between two metals on one substrate": "an error of 0.44 eV, against a bar of 0.40 and 0.38 for predicting no change", "work of separation": "an error in a change of 1.04 J/m², against a bar of 0.45 and 0.54 for predicting no change"}}, "known_limit": "Against measurements of liquid metals on crystals with a gap, this method's works of separation did worse than predicting no change. They are those of ideal, clean faces, and can be many times the measured ones, above all on diamond, SiC and nitrides. Our DFT code often warns that a k-mesh, which is shifted off Γ, lacks the crystal's symmetry. For 107 bulk crystals with that warning, the HSE06 gaps were within 0.1 eV of VASP's. Its effect on the slabs is untested.", "warnings": ["The 4f electrons of Pr are held in the core, as for a trivalent atom, by pslibrary's PAW files with an added f projector that was set by agreement with VASP.", "Nothing tests how far the two crystals would react in time, or whether this interface could be grown. Other faces, endings or oxygen contents can give very different values."], "caution": "Some of these results are doubtful; see the notes after them.", "substrate": {"formula": "Ba2ZnO3", "space_group": "C2/c", "lattice_lengths_A": [5.803, 11.328, 12.557], "face": "(001)", "cells_in_the_ending": 1, "outer_planes_before_relaxing": "O, Ba at 0.5 Å, BaO at 1.4 Å, Zn at 1.6 Å", "on_the_relaxed_bare_face": "each element's outermost atom lies at a depth of 0.0 Å for O, 0.3 Å for Ba and 1.3 Å for Zn", "hse06_gap_eV": 4.47, "r2scan_rvv10_gap_without_spin_orbit_coupling_eV": 3.44, "spin_orbit_coupling_included": true, "bare_ionisation_energy_eV": 5.2, "bare_electron_affinity_eV": 0.74}, "film": {"formula": "Pr", "space_group": "P6_3/mmc", "lattice_lengths_A": [3.727, 3.727, 11.948], "face": "(0001)", "cells_in_the_ending": 1, "outer_planes_before_relaxing": "Pr, Pr at 3.0 Å", "note": "The lattice lengths are the unstrained crystal's, and the bare levels the strained film's.", "bare_work_function_eV": 3.35}, "fit": "11 cells of Pr(0001) on 4 of Ba₂ZnO₃(001), with [1-100] along [1-10], in 131.5 Å² and 188 atoms; the film is strained by +2.5% and −3.0% in the plane and +0.3% along its normal", "values": {"electron_barrier_eV": 0.23, "hole_barrier_eV": 4.24, "work_of_separation_J_per_m2": 1.19, "shortest_distance_across_A": 2.38, "interface_dipole_eV": 2.38}, "standard_errors": {}, "definitions": {"electron_barrier_eV": "The substrate's conduction edge less the Fermi level.", "hole_barrier_eV": "The Fermi level less the substrate's valence edge.", "work_of_separation_J_per_m2": "The energy to part the interface into two relaxed slabs, with the film still strained.", "shortest_distance_across_A": "The shortest distance between an atom of the substrate and one of the film.", "interface_dipole_eV": "How far joining raises the film's levels against the substrate's, from where a common vacuum level puts them."}, "search": ["the learned potential PET-MAD, with D3's dispersion, relaxed 32 placings, and has a work of separation of 1.42 J/m² for this one", "Ba₂ZnO₃ ends, before relaxing and in one cell of its face, in O, Ba at 0.5 Å, BaO at 1.4 Å, Zn at 1.6 Å", "Pr ends, before relaxing and in one cell of its face, in Pr, Pr at 3.0 Å", "the potential has no spin, and was given La in place of Pr"], "other_endings": [], "bonding": "shortest distance across 2.38 Å (Pr–O, the film's atom first); contacts within 1.17 times their covalent radii and 0.7 Å of both atoms' shortest: Pr–O 9.1 per nm² at 2.38–2.89 Å, Pr–Zn 2.3 per nm² at 3.11–3.34 Å, Pr–Ba 2.3 per nm² at 3.48–3.62 Å", "structure": {"cell_A": [[-2.901, 5.664, 0.0], [-17.408, -11.328, 0.0], [0.0, 0.0, 43.2]], "symbols": "O Ba O Ba Zn O O Zn Ba O Ba O O Ba O Ba Zn O O Zn Ba O Ba O O Ba O Ba Zn O O Zn Ba O Ba O O Ba O Ba Zn O O Zn Ba O Ba O O Ba O Ba Zn O O Zn Ba O Ba O O Ba O Ba Zn O O Zn Ba O Ba O O Ba O Ba Zn O O Zn Ba O Ba O O Ba O Ba Zn O O Zn Ba O Ba O O Ba O Ba Zn O O Zn Ba O Ba O O Ba O Ba Zn O O Zn Ba O Ba O O Ba O Ba Zn O O Zn Ba O Ba O O Ba O Ba Zn O O Zn Ba O Ba O Pr Pr Pr Pr Pr Pr Pr Pr Pr Pr Pr Pr Pr Pr Pr Pr Pr Pr Pr Pr Pr Pr Pr Pr Pr Pr Pr Pr Pr Pr Pr Pr Pr Pr Pr Pr Pr Pr Pr Pr Pr Pr Pr Pr", "substrate_atoms": 144, "positions_from_the_learned_potential_A": [[-8.0, -1.31, 7.3], [-11.33, -1.38, 7.62], [-11.59, -3.72, 8.47], [-8.38, -3.34, 8.68], [-11.25, -5.64, 8.64], [-9.6, -5.71, 9.76], [-9.64, -1.09, 9.8], [-13.8, -5.68, 10.88], [-10.92, -3.36, 11.07], [-7.75, -3.75, 11.28], [-8.01, -1.18, 11.99], [-11.07, -1.12, 12.52], [-10.76, -4.55, 13.38], [-13.81, -4.49, 13.9], [-8.3, -1.94, 14.62], [-10.9, -2.33, 14.87], [-8.01, -0.02, 15.0], [-6.37, -0.03, 16.09], [-12.17, -4.59, 16.09], [-10.54, -0.02, 17.17], [-7.64, -2.33, 17.31], [-10.24, -1.94, 17.55], [-10.54, -4.49, 18.28], [-13.59, -4.55, 18.79], [-7.48, -1.12, 19.65], [-10.55, -1.2, 20.09], [-10.86, -3.76, 20.96], [-7.63, -3.36, 21.06], [-10.56, -5.7, 21.27], [-8.97, -5.67, 22.41], [-8.94, -1.13, 22.34], [-13.01, -5.67, 23.38], [-10.19, -3.33, 23.5], [-12.78, -3.82, 23.96], [-7.24, -1.23, 24.43], [-10.42, -1.02, 25.04], [-2.2, -1.31, 7.3], [-5.53, -1.38, 7.62], [-5.79, -3.72, 8.47], [-5.47, 2.32, 8.68], [-8.35, 0.02, 8.64], [-6.7, -0.05, 9.76], [-3.84, -1.09, 9.8], [-10.9, -0.02, 10.88], [-8.02, 2.31, 11.07], [-4.85, 1.92, 11.28], [-2.21, -1.18, 11.99], [-5.27, -1.12, 12.52], [-7.86, 1.12, 13.38], [-8.0, -4.49, 13.9], [-5.4, 3.73, 14.62], [-5.1, -2.33, 14.87], [-2.21, -0.02, 15.0], [-0.57, -0.03, 16.09], [-9.27, 1.08, 16.09], [-4.73, -0.02, 17.17], [-4.74, 3.34, 17.31], [-4.44, -1.94, 17.55], [-7.64, 1.18, 18.28], [-7.79, -4.55, 18.79], [-4.58, 4.55, 19.65], [-4.73, -1.2, 20.1], [-7.94, 1.92, 20.99], [-4.75, 2.3, 21.07], [-7.66, -0.01, 21.26], [-6.03, 0.02, 22.39], [-3.11, -1.14, 22.37], [-10.18, 0.02, 23.36], [-7.27, 2.29, 23.57], [-7.04, -3.77, 23.89], [-4.32, 4.44, 24.49], [-4.49, -1.04, 25.05], [-16.7, -6.97, 7.3], [-2.62, 4.28, 7.62], [-2.89, 1.95, 8.47], [-17.08, -9.01, 8.68], [-2.55, 0.02, 8.64], [-0.9, -0.05, 9.76], [-18.35, -6.76, 9.8], [-5.1, -0.02, 10.88], [-2.22, 2.31, 11.07], [-16.45, -9.41, 11.28], [-16.72, -6.85, 11.99], [-2.36, 4.55, 12.52], [-2.06, 1.12, 13.38], [-5.1, 1.18, 13.9], [-17.01, -7.6, 14.62], [-2.2, 3.34, 14.87], [-16.72, -5.69, 15.0], [-15.08, -5.7, 16.09], [-3.47, 1.08, 16.09], [-19.24, -5.69, 17.17], [-16.35, -7.99, 17.31], [-18.95, -7.6, 17.55], [-1.84, 1.18, 18.28], [-4.89, 1.12, 18.79], [-16.18, -6.78, 19.65], [-19.24, -6.88, 20.09], [-2.15, 1.9, 20.98], [-16.3, -9.04, 21.07], [-1.83, -0.03, 21.27], [-0.21, 0.03, 22.41], [-17.61, -6.85, 22.34], [-4.34, 0.02, 23.38], [-1.48, 2.31, 23.49], [-4.1, 1.9, 23.92], [-15.91, -6.97, 24.47], [-18.9, -6.74, 25.07], [-10.9, -6.97, 7.3], [-14.23, -7.05, 7.62], [-14.49, -9.38, 8.47], [-14.18, -3.34, 8.68], [-17.06, -5.64, 8.64], [-15.4, -5.71, 9.76], [-12.54, -6.76, 9.8], [-19.61, -5.68, 10.88], [-16.72, -3.36, 11.07], [-13.55, -3.75, 11.28], [-10.91, -6.85, 11.99], [-13.97, -6.78, 12.52], [-16.56, -4.55, 13.38], [-16.71, -10.15, 13.9], [-14.11, -1.94, 14.62], [-13.8, -7.99, 14.87], [-10.91, -5.69, 15.0], [-9.27, -5.7, 16.09], [-17.98, -4.59, 16.09], [-13.44, -5.69, 17.17], [-13.45, -2.33, 17.31], [-13.15, -7.6, 17.55], [-16.35, -4.49, 18.28], [-16.49, -10.21, 18.79], [-13.28, -1.12, 19.65], [-13.43, -6.87, 20.09], [-16.61, -3.77, 20.98], [-13.44, -3.36, 21.06], [-16.34, -5.7, 21.28], [-14.72, -5.69, 22.43], [-11.82, -6.85, 22.35], [-18.81, -5.66, 23.38], [-15.91, -3.38, 23.53], [-15.6, -9.49, 23.94], [-13.06, -1.25, 24.57], [-12.97, -6.74, 25.12], [-10.26, -3.04, 35.9], [-11.21, -1.16, 33.11], [-9.42, -1.55, 30.15], [-10.14, -2.09, 27.2], [-6.83, -1.5, 35.9], [-7.78, 0.39, 33.11], [-5.51, -0.08, 30.14], [-7.46, -0.01, 27.89], [-10.0, 0.56, 35.9], [-8.05, -3.22, 33.11], [-6.59, -3.53, 29.83], [-7.35, -4.52, 26.29], [-3.4, 0.04, 35.9], [-4.36, 1.93, 33.11], [-2.6, 1.68, 30.07], [-4.31, 1.13, 26.36], [-6.57, 2.1, 35.9], [-4.62, -1.67, 33.11], [-5.72, 3.24, 30.18], [-4.42, -2.19, 27.16], [-17.38, -9.74, 35.9], [-18.34, -7.85, 33.11], [-16.54, -8.39, 30.01], [-18.78, -8.03, 27.13], [-3.14, 3.65, 35.9], [-1.19, -0.13, 33.11], [-19.34, -6.11, 30.04], [-1.47, -0.47, 28.24], [-13.96, -8.19, 35.9], [-14.91, -6.31, 33.11], [-13.08, -6.17, 30.03], [-15.77, -6.16, 28.15], [-17.12, -6.13, 35.9], [-18.07, -4.25, 33.11], [-16.39, -4.14, 30.27], [-18.71, -4.64, 26.38], [-10.53, -6.65, 35.9], [-11.48, -4.76, 33.11], [-9.92, -5.32, 29.09], [-12.91, -4.69, 26.35], [-13.69, -4.59, 35.9], [-14.64, -2.7, 33.11], [-12.91, -2.83, 29.79], [-12.9, -8.03, 27.27]], "relaxed_positions_A": [[-8.0, -1.31, 7.3], [-11.33, -1.38, 7.62], [-11.59, -3.72, 8.47], [-8.38, -3.34, 8.68], [-11.25, -5.64, 8.64], [-9.6, -5.71, 9.76], [-9.64, -1.09, 9.8], [-13.8, -5.68, 10.88], [-10.92, -3.36, 11.07], [-7.75, -3.75, 11.28], [-8.01, -1.18, 11.99], [-11.07, -1.12, 12.52], [-10.76, -4.55, 13.38], [-13.81, -4.49, 13.9], [-8.3, -1.94, 14.62], [-10.9, -2.33, 14.87], [-8.01, -0.02, 15.0], [-6.37, -0.03, 16.09], [-12.17, -4.59, 16.09], [-10.54, -0.02, 17.17], [-7.64, -2.33, 17.31], [-10.24, -1.94, 17.55], [-10.54, -4.49, 18.28], [-13.59, -4.55, 18.79], [-7.48, -1.12, 19.65], [-10.54, -1.18, 20.15], [-10.85, -3.74, 20.89], [-7.63, -3.35, 21.12], [-10.54, -5.66, 21.28], [-8.9, -5.58, 22.32], [-8.91, -1.09, 22.35], [-13.02, -5.64, 23.47], [-10.22, -3.32, 23.52], [-12.76, -3.75, 23.84], [-7.25, -1.16, 24.5], [-10.44, -1.03, 25.04], [-2.2, -1.31, 7.3], [-5.53, -1.38, 7.62], [-5.79, -3.72, 8.47], [-5.47, 2.32, 8.68], [-8.35, 0.02, 8.64], [-6.7, -0.05, 9.76], [-3.84, -1.09, 9.8], [-10.9, -0.02, 10.88], [-8.02, 2.31, 11.07], [-4.85, 1.92, 11.28], [-2.21, -1.18, 11.99], [-5.27, -1.12, 12.52], [-7.86, 1.12, 13.38], [-8.0, -4.49, 13.9], [-5.4, 3.73, 14.62], [-5.1, -2.33, 14.87], [-2.21, -0.02, 15.0], [-0.57, -0.03, 16.09], [-9.27, 1.08, 16.09], [-4.73, -0.02, 17.17], [-4.74, 3.34, 17.31], [-4.44, -1.94, 17.55], [-7.64, 1.18, 18.28], [-7.79, -4.55, 18.79], [-4.58, 4.55, 19.65], [-4.73, -1.18, 20.15], [-7.94, 1.93, 20.89], [-4.72, 2.31, 21.11], [-7.64, 0.01, 21.26], [-5.99, 0.06, 22.32], [-3.11, -1.05, 22.33], [-10.18, 0.02, 23.4], [-7.26, 2.36, 23.52], [-6.92, -3.78, 23.91], [-4.36, 4.49, 24.45], [-4.56, -1.12, 24.98], [-16.7, -6.97, 7.3], [-2.62, 4.28, 7.62], [-2.89, 1.95, 8.47], [-17.08, -9.01, 8.68], [-2.55, 0.02, 8.64], [-0.9, -0.05, 9.76], [-18.35, -6.76, 9.8], [-5.1, -0.02, 10.88], [-2.22, 2.31, 11.07], [-16.45, -9.41, 11.28], [-16.72, -6.85, 11.99], [-2.36, 4.55, 12.52], [-2.06, 1.12, 13.38], [-5.1, 1.18, 13.9], [-17.01, -7.6, 14.62], [-2.2, 3.34, 14.87], [-16.72, -5.69, 15.0], [-15.08, -5.7, 16.09], [-3.47, 1.08, 16.09], [-19.24, -5.69, 17.17], [-16.35, -7.99, 17.31], [-18.95, -7.6, 17.55], [-1.84, 1.18, 18.28], [-4.89, 1.12, 18.79], [-16.18, -6.78, 19.65], [-19.22, -6.85, 20.14], [-2.14, 1.93, 20.89], [-16.29, -9.02, 21.13], [-1.82, 0.02, 21.25], [-0.16, 0.08, 22.31], [-17.59, -6.78, 22.34], [-4.37, 0.06, 23.44], [-1.52, 2.34, 23.53], [-4.09, 1.93, 23.9], [-15.95, -6.92, 24.48], [-18.98, -6.75, 25.03], [-10.9, -6.97, 7.3], [-14.23, -7.05, 7.62], [-14.49, -9.38, 8.47], [-14.18, -3.34, 8.68], [-17.06, -5.64, 8.64], [-15.4, -5.71, 9.76], [-12.54, -6.76, 9.8], [-19.61, -5.68, 10.88], [-16.72, -3.36, 11.07], [-13.55, -3.75, 11.28], [-10.91, -6.85, 11.99], [-13.97, -6.78, 12.52], [-16.56, -4.55, 13.38], [-16.71, -10.15, 13.9], [-14.11, -1.94, 14.62], [-13.8, -7.99, 14.87], [-10.91, -5.69, 15.0], [-9.27, -5.7, 16.09], [-17.98, -4.59, 16.09], [-13.44, -5.69, 17.17], [-13.45, -2.33, 17.31], [-13.15, -7.6, 17.55], [-16.35, -4.49, 18.28], [-16.49, -10.21, 18.79], [-13.28, -1.12, 19.65], [-13.41, -6.85, 20.17], [-16.59, -3.75, 20.92], [-13.44, -3.35, 21.14], [-16.31, -5.66, 21.28], [-14.68, -5.69, 22.4], [-11.78, -6.77, 22.38], [-18.83, -5.64, 23.41], [-15.91, -3.32, 23.61], [-15.59, -9.46, 23.91], [-13.08, -1.24, 24.7], [-12.97, -6.71, 25.16], [-10.38, -3.06, 36.02], [-11.33, -1.18, 33.23], [-9.46, -1.48, 30.42], [-10.11, -2.23, 27.1], [-6.95, -1.52, 36.02], [-7.9, 0.37, 33.23], [-5.54, 0.01, 30.35], [-7.49, -0.06, 27.95], [-10.11, 0.54, 36.02], [-8.16, -3.24, 33.23], [-6.43, -3.41, 29.94], [-7.27, -4.48, 26.28], [-3.52, 0.02, 36.02], [-4.47, 1.91, 33.23], [-2.38, 1.7, 30.27], [-4.33, 1.3, 26.54], [-6.68, 2.08, 36.02], [-4.73, -1.69, 33.23], [-5.58, 3.43, 30.35], [-4.36, -2.07, 27.15], [-17.5, -9.76, 36.02], [-18.45, -7.87, 33.23], [-16.29, -8.25, 29.99], [-18.82, -8.04, 27.1], [-3.25, 3.63, 36.02], [-1.3, -0.15, 33.23], [-19.29, -6.04, 30.19], [-1.48, -0.43, 27.9], [-14.07, -8.21, 36.02], [-15.02, -6.33, 33.23], [-13.04, -6.3, 30.19], [-15.84, -5.86, 27.79], [-17.23, -6.15, 36.02], [-18.19, -4.27, 33.23], [-16.14, -4.27, 30.52], [-18.79, -4.58, 26.41], [-10.64, -6.67, 36.02], [-11.59, -4.78, 33.23], [-9.72, -5.19, 29.36], [-12.84, -4.65, 26.54], [-13.81, -4.61, 36.02], [-14.76, -2.72, 33.23], [-12.83, -2.88, 29.91], [-12.97, -8.04, 27.34]], "largest_force_eV_per_A": 0.056}, "notes_on_the_results": {"warnings": ["The slab of Ba₂ZnO₃ carries a field, by which its levels are put 0.23 eV lower at the interface than in its middle. The values are less sure for that.", "The joined cell has rearranged, moving an atom of Pr in Pr by 1.8 Å, and another search could end elsewhere.", "In the joined cell, through much of the slab of Pr, some distances between neighbours have changed by about 0.4 Å beyond any strain, so it may no longer have the structure that is named."]}, "run_times": ["structure search with the learned potential PET-MAD and D3 (188 atoms): 473 s on 16 vCPUs (AMD EPYC).", "r²SCAN+rVV10 potentials and edges of a bulk crystal in our DFT code (24 atoms): 14 s on 16 vCPUs (AMD EPYC).", "HSE06 band edges of a bulk crystal in our DFT code (24 atoms): 9 s on 60 vCPUs (AMD EPYC).", "r²SCAN+rVV10 relaxation of a slab in our DFT code, 3 runs (144 to 188 atoms): 337 to 3,991 s each on 16 vCPUs (Intel Xeon).", "r²SCAN+rVV10 single point of a slab in our DFT code (188 atoms): 297 s on 60 vCPUs (AMD EPYC).", "r²SCAN+rVV10 single point of a slab in our DFT code (144 atoms): 461 s on 16 vCPUs (Intel Xeon).", "r²SCAN+rVV10 relaxation of a slab in our DFT code (44 atoms): 1,105 s on 16 vCPUs (Intel Xeon).", "r²SCAN+rVV10 single point of a slab in our DFT code (44 atoms): 310 s on 16 vCPUs (Intel Xeon)."]}